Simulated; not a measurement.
{"reaction": "SiH3Br + AlH3 → SiH4 + AlH2Br", "what": "Exchange of ligands in the gas: Br on Si changes places with H on the Al of AlH3.", "about": "One reaction of two uncharged molecules in the gas. The first is a precursor for atomic layer or chemical vapour deposition, a fragment of one or the product of its earlier exchanges, and the other a co-reactant, etchant, by-product or radical that it may meet. Such reactions run where doses overlap, and are only analogues of those on a surface. The reaction was listed by rule, so the same pair may react faster in another way, and its molecules may never have been made. Each is taken as a monomer, though some, such as BH3 and many of Al's, dimerise. Formulas show which atoms are joined, and no multiple bonds.", "method": {"program": "PySCF 2.15.1, in Gaussian basis sets with density fitting. Elements beyond Kr have scalar-relativistic core potentials, and lighter ones no relativity.", "search": "The learned potential OrbMol-v2 searched each molecule's shapes, conformers and spins. It sought the path from random guesses with the bonds half made, and by drawing the free molecules together, and followed each saddle down on both sides. Isomers of one complex are taken to interconvert freely.", "structures": "The lowest few forms of each molecule and the lowest path's saddles were relaxed in ωB97X-D3(BJ), in def2-TZVP with def2-SVP on C and H. So were that path's intermediates, and the reactants' complex and the deepest one where the potential binds them by over 34 kJ/mol, in one whole spin. That functional also gave the harmonic vibrations (by finite differences), the dipoles, the Mayer bond orders and the Hirshfeld charges, whose free atoms are spherical, spin-restricted Hartree–Fock ones.", "energies": "Single points on those structures in def2-TZVPD, with no counterpoise correction. ωB97M-V is the main method, and each molecule has the spin that is lowest in it. Open shells are unrestricted, and so is a singlet saddle, pair's complex or molecule with a partly filled d shell, where ωB97X-D3(BJ) finds that lower. Those states were tested for stability only in that functional, from which the others start. The d⁰ molecules of Cr, Ru and Os were tested too, unless a doubt says otherwise, but are taken as open shells only where all four functionals prefer that by 8 kJ/mol or more, since exact exchange favours it. Other singlet molecules are restricted and untested. r²SCAN has no exact exchange, and usually puts barriers too low. Spin–orbit coupling is left out, but for the levels of free O, OH and halogen atoms, which are from separate first-order PBE0 runs in our DFT code.", "CCSD(T)": "On restricted Hartree–Fock orbitals with a frozen core, in def2-TZVPP, plus MP2's change on going to def2-QZVPP. It isn't extrapolated to a complete basis. Transition metals' outer s and p shells, and the d shells of Ga to Br and In to I, are correlated in these valence bases with no counterpoise correction, which overbinds their saddles and complexes (by up to 26 kJ/mol, or 39%, in a few tests in MP2).", "thermal_terms": "Ideal gases at 1 bar, of rigid rotors with unscaled harmonic vibrations, each in one conformer. The entropy of modes under about 100 cm⁻¹ is damped by Grimme's formula. All the methods share these terms.", "rates": "Transition-state theory from the free reactants over each saddle, with Eckart's tunnelling. That is in series with their meeting, as hard spheres 5 Å across, and with the products' parting, by detailed balance with such a meeting (or for a single product, with its falling apart at kT/h). They're forward rates, in the limit of high pressure, with any complex in a steady state. An error of 10 kJ/mol changes one eightfold at 300 °C. The shared entropies' error can be tenfold too, and isn't in the spread."}, "known_errors": ["Against measurements on small molecules, ωB97M-V missed three of our five marks. Its reaction enthalpies are off by 7 kJ/mol on average (8%) in 27 cases with no transition metal, which passed, and by 20 (24%) in 14 with one, which missed. Its 16 rates of abstraction are off threefold on average, which passed. Its 12 other rates are off twentyfold, and their changes between like cases by 106%, which missed. The worst are its only two of transition metals: Ti(NMe2)4 with NH3 is ten million times too slow, for no known reason, and Fe(CO)4 with H2, which changes spin, 20,000 times too fast. Its 20 activation energies are off by 7 kJ/mol (42%), which missed. In that order CCSD(T), which lacks that Ti case, is off by 6%, 16%, elevenfold, eightfold and 21%. Four more cases have no calculated rate. Nearly all the rates are of silanes and germanes, and none is of Mo, W, Ru, Rh or Ir, nor of an exchange between centres, a silylation, an addition to an oxo or a transfer of O.", "In 47 random cases with a rate, most of them small, a separate search from other random starts gave one over ten times higher in 1 (2%), by 300,000 times, and over ten times lower in 2.", "DFT refines only the potential's lowest saddle for a stage, unless that fails. "], "molecules": {"SiH3Br": {"spin": "singlet", "reacting_bonds": ["Si–Br 2.21 Å, order 1.13"], "charges_e": ["Si +0.31"], "dipole_D": 1.37, "symmetry_number": 3}, "AlH3": {"spin": "singlet", "reacting_bonds": ["Al–H 1.59 Å, order 0.95"], "charges_e": ["Al +0.49"], "dipole_D": 0.0, "symmetry_number": 6}, "SiH4": {"spin": "singlet", "reacting_bonds": ["Si–H 1.48 Å, order 0.96"], "charges_e": ["Si +0.29"], "dipole_D": 0.0, "symmetry_number": 12}, "AlH2Br": {"spin": "singlet", "reacting_bonds": ["Al–Br 2.25 Å, order 1.18"], "charges_e": ["Al +0.49"], "dipole_D": 1.27, "symmetry_number": 2}}, "reaction_enthalpy_at_298_K_kJ_mol": {"ωB97M-V": -77.7, "PW6B95-D3(BJ)": -78.7, "PBE0-D3(BJ)": -77.7, "r²SCAN-D4": -81.3, "CCSD(T)": -80.2, "range": "3.6 kJ/mol, 5% of their mean size", "signs": "agree"}, "of_which_zero_point_kJ_mol": 3.0, "reaction_entropy_at_298_K_J_mol_K": -0.5, "ωB97M-V_reaction_free_energy_at_1_bar_kJ_mol": {"100 °C": -77.5, "200 °C": -77.4, "300 °C": -77.3, "400 °C": -77.2}, "paths": [{"whole_spin": "singlet", "tries": 192, "path": "The lowest found. A lower one may exist.", "stages": [{"saddle_between": "the reactants' complex and the products' complex, by descents in DFT", "imaginary_mode_cm-1": "243i", "enthalpy_over_the_free_reactants_at_298_K_kJ_mol": {"ωB97M-V": 2.3, "PW6B95-D3(BJ)": -9.1, "PBE0-D3(BJ)": -12.3, "r²SCAN-D4": -12.8, "CCSD(T)": 5.5, "range": "18.3 kJ/mol, 218% of their mean size", "signs": "differ"}, "of_which_zero_point_kJ_mol": 10.3, "entropy_at_298_K_J_mol_K": -129.0, "parting": ["Si–Br 2.52 Å, order 0.62", "Al–H 1.67 Å, order 0.46"], "forming": ["Si–H 1.71 Å, order 0.46", "Al–Br 2.41 Å, order 0.66"], "other_bonds_between_the_two": ["Si–Al 2.96 Å, order 0.19"], "charge_on_the_first_reactants_atoms_e": 0.06, "structure_Å": "Si 0.00 0.00 0.00; H -0.50 -0.35 1.36; H -0.08 -1.07 -1.02; H 1.46 0.23 0.22; Br 0.12 2.31 -1.01; Al -2.18 1.62 -1.16; H -1.66 0.30 -0.29; H -2.52 1.17 -2.63; H -3.09 2.51 -0.22"}], "lowest_complexes_found": [{"what": "the reactants' complex", "enthalpy_over_the_free_reactants_at_298_K_kJ_mol": {"ωB97M-V": -33.4, "PW6B95-D3(BJ)": -36.6, "PBE0-D3(BJ)": -37.6, "r²SCAN-D4": -35.4, "range": "4.2 kJ/mol, 12% of their mean size", "signs": "agree"}, "entropy_at_298_K_J_mol_K": -115.9, "parting": ["Si–Br 2.26 Å, order 0.98", "Al–H 1.60 Å, order 0.91"], "forming": ["Si–H 2.87 Å, order 0.04", "Al–Br 2.65 Å, order 0.34"], "charge_on_the_first_reactants_atoms_e": 0.23}]}], "rates": {"°C": [100, 200, 300, 400], "log10_rate_constant_cm3_per_molecule_and_s": {"ωB97M-V": [-13.5, -13.3, -13.1, -13.0], "PW6B95-D3(BJ)": [-11.9, -12.0, -12.1, -12.1], "PBE0-D3(BJ)": [-11.5, -11.7, -11.8, -11.8], "r²SCAN-D4": [-11.4, -11.6, -11.7, -11.8], "CCSD(T)": [-13.9, -13.6, -13.4, -13.2], "range": [2.5, 2.0, 1.7, 1.4]}, "ωB97M-V_log10_chance_per_collision": [-4.2, -4.0, -3.9, -3.8], "ωB97M-V_limited_at_300_°C_by": "a saddle", "ωB97M-V_tunnelling_factor_at_the_highest_saddle": [1.0, 1.0, 1.0, 1.0]}, "doubts": ["Some of these results are doubtful; see the notes after them."], "notes_on_the_results": {"doubts": ["Its highest saddle lies below the free reactants in electronic energy, where transition-state theory overstates the rate. No barrier was sought on the way into the complex before it."]}, "run_times": ["search over shapes, conformers and spins, with the learned potential OrbMol-v2, 4 runs (4 to 5 atoms): 13 to 17 s each on 4 vCPUs (AMD EPYC, Intel Xeon).", "ωB97X-D3(BJ) relaxations and vibrations, and single points in four functionals, in PySCF, 4 runs (4 to 5 atoms): 15 to 61 s each on 4 vCPUs (AMD EPYC).", "search for a reaction's path, with the learned potential OrbMol-v2, 2 runs (9 atoms): 97 to 226 s each on 16 vCPUs (AMD EPYC, Intel Xeon).", "ωB97X-D3(BJ) saddle search and vibrations, and single points in four functionals, in PySCF (9 atoms): 346 s on 8 vCPUs (AMD EPYC).", "ωB97X-D3(BJ) relaxation of a complex, its vibrations, and single points in four functionals, in PySCF (9 atoms): 184 s on 8 vCPUs (AMD EPYC).", "CCSD(T) in a triple-zeta basis, and MP2 in that and a quadruple-zeta one, in PySCF (9 atoms): 156 s on 8 vCPUs (AMD EPYC).", "CCSD(T) in a triple-zeta basis, and MP2 in that and a quadruple-zeta one, in PySCF, 4 runs (4 to 5 atoms): 7 to 38 s each on 4 vCPUs (AMD EPYC)."]}